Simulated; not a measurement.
{"film": "amorphous InGaZnO₄", "defect": "one Cl in place of an O", "series": "Cl atoms in place of O in amorphous InGaZnO₄, from site to site", "method": "Plane-wave PAW DFT in our DFT code, at the one k-point (¼, ¼, ¼) and at the film's own fixed lattice. r²SCAN found the structures, with the middle of a smooth cutoff at 330 eV in the searches and then at 540 eV. HSE06, DD-PBE0 and HISS are single points at those structures, at 510 eV. DD-PBE0 has 1/ε∞ = 0.276 of exact exchange, by the film's calculated ε∞, and HISS is a double range-separated hybrid. An even number of electrons was relaxed without spin, and then tested for a lower magnetic state in r²SCAN, but not in the hybrids. \"HSE06, relaxed\" is no single point, but has each structure converged again in HSE06. At each charge DFT relaxed starting structures about the site. Where a first round of those gave a form of the wanted sort, with an even number of electrons, a learned potential proposed more. The lowest form of that sort was taken, which needn't be the lowest in the cell. Where hops were searched, it then settled, step by step, into any lower minimum that it reaches with its charge kept, either over less than 0.2 eV or, if that minimum is no hop away, by a way no higher than its lowest hop. The film wasn't annealed about it. At +1 it's the ion Cl⁻ at the chosen O's site, or within 2.5 Å of it. At −1, r²SCAN searched for a form that traps two further electrons on metals, of which one lies within 4.2 Å of that site or of the ion. Where there is none, or the level (+1/−1) lies over the conduction edge, it's a shallow donor as far as this search shows, and any such trap is at most metastable. Its starts had the ion at or beside its site, so that form and level are for an ion that has had no time to diffuse away. Parting into a neutral vacancy and a distant ion is often lower, and is estimated apart, where both were calculated. That adds the vacancy's formation energy to that of the added ion that is its cell's lowest in r²SCAN, with no interaction or barrier. Charge 0 wasn't searched, since all three traps of one electron that we tested gave it to the band in a larger cell. A hop moves the defect by over 1.5 Å, or changes which anions are bonded to each other. It keeps its charge all the way, and in r²SCAN has a barrier back of at least 0.15 eV. Ways on which the charge leaves for a band weren't aimed at, and don't count. A move of under 2.5 Å counts only if the ion both loses a metal and gains one. Changing places with an O was hardly searched. A hop may only cross the void that it's in, and leaving that can take several times as much, so the lowest doesn't show how mobile it is. Its hops were aimed at places between the film's atoms. Most leave its own site vacant, though an O may move in. Those by way of a second vacancy, which may be far lower, weren't searched. A hop's barrier is r²SCAN's highest saddle over the start, with no zero-point energy or correction for images. Where it has several, those within 0.1 eV of that one were tested too, and some lower ones, as where its prefactor is large. Its rate adds the waiting time over any of them that lengthens the wait by a quarter or more in some method. An untested one may still be the slowest. A rate is along that one way, and counts no time in any minimum but the start. A hop's end may fall further. A single hop may be undone, so these aren't the activation energies of diffusion. Climbing-image nudged elastic bands (NEBs) ran towards the likeliest neighbouring minima. A saddle was sought at each hump, and any that converged was relaxed down both sides, until saddles, or NEBs with no hump, joined the two ends, or a few rounds had run. The lowest hops found are given, with each sort of end in turn. Rates are from harmonic transition-state theory with quantum modes and no thermal expansion, times Skodje and Truhlar's tunnelling factor for a parabolic barrier. A prefactor is one saddle's rate divided by exp(−barrier/kT), so it includes the zero-point energy, which the barrier leaves out. Every method's rate has r²SCAN's prefactor, in which any other mode within 15 cm⁻¹ of zero counts as 15. The modes are the whole cell's, at the lower cutoff. Structures and charges are r²SCAN's. A way that was still unjoined after a few rounds of NEBs was dropped, unless those put it under every joined hop, in which case more were run. In, Ga and Zn count as bonded to O, F or N within 2.65, 2.35 and 2.5 Å, and to Cl within 0.35 more. Two anions are bonded within 2.1 Å, or 2.3 with Cl. A metal's count of O leaves out an added O₂. Its bond to O is broken or made if it passes that length by 0.15 Å on both sides.", "film's_making": "The film is modelled by 8 cubic, periodic and stoichiometric cells of 168 atoms, with no surface and no hydrogen of their own. A learned potential cooled each from a melt, at 10 K/ps from 1,900 to 700 K, at no pressure. r²SCAN relaxed the cells to zero pressure, though a cube keeps a shear stress of about 1 GPa, and aged them: it put a vacancy (neutral, and +2) or a proton at each O, or a hydride beside each metal atom, relaxed, undid that and relaxed again, and kept any form that was over 0.04 eV lower with no O–O or metal–metal bond. A wider search can still find lower ones. A sputtered or ALD film isn't made so, and its structure may differ.", "known_errors": "At 14 sites of seven such defects in two compositions, r²SCAN's search was repeated with about twice the starts and paths. Two, of F and Cl in an O's place, found lower starts and hadn't ended. Of the others' 14 lowest barriers, eight stayed within 0.05 eV, and six fell, by 3 to 23%, so a lower hop is often missed. Converged again in cells four times as large, in r²SCAN at the lower cutoff, 13 barriers moved by 0.06 eV (root mean square; 4% of their mean), and one of them by about 20%. Another, which moves 26 atoms, didn't converge there. At the same structures, 94 r²SCAN barriers, none of them O₂'s, differed in VASP by 0.05 eV (root mean square; 4% of their mean), and the oxide ion's by 9%. Against the RPA at the same structures, 131 barriers of F, Cl, N₂ and the oxide ion differed by 8% in r²SCAN, 4% in HSE06, 5% in DD-PBE0 and 14% in HISS (root mean squares, over their mean of 1.3 eV). These defects' prefactors weren't tested, and nor was the harmonic approximation.", "lab_check": "We know of no measured barrier or rate that is surely this defect's, so these values are unchecked.", "cell": {"atoms": "In24 Ga24 Zn24 O96", "side_Å": 12.93, "film's_density_g/cm³": 5.84}, "site": "cell 2, site 136 (GaZn2), an O that was chosen at random, apart from its cell's others", "charges": [{"charge": "+1", "start": {"it_is": "a chloride ion", "its_anions": [{"atom": "Cl", "its_metals_(and_how_many_O_each_has)": "Zn at 2.24 Å (4 O), Zn at 2.62 Å (4 O)", "Bader_charge_e": -0.65}]}, "search": "36 relaxations at neighbouring places, 9 NEBs and 6 saddles, some of which may be the same", "hops": [{"hop": "Cl moves to another place", "its_move_Å": 4.42, "its_metals": {"kept": "none", "lost": "Zn2", "gained": "Zn2"}, "from_its_site_at_the_start_and_the_end_Å": [0.4, 4.7], "an_O_ends_within_1_Å_of_where_it_was": false, "saddles_on_the_way": 2, "film's_change": {"furthest_move": "Cl by 4.42 Å", "move_over_0.5_Å": "1 Cl, 6 O and 3 Zn", "bonds_broken": "3 Zn–O", "bonds_made": "1 Ga–O and 2 Zn–O"}, "saddle": {"its_unstable_mode_moves_most": "Cl", "its_anions": [{"atom": "Cl", "its_metals_(and_how_many_O_each_has)": "Ga at 2.47 Å (4 O), In at 2.65 Å (4 O), Zn at 2.75 Å (4 O)", "Bader_charge_e": -0.69}], "atoms_within_3.5_Å_of_the_moving_Cl_xyz": "Cl 0.00 0.00 0.00; Ga -0.34 2.15 1.16; In -1.94 0.10 -1.80; O -0.84 -1.61 -2.02; Zn -0.43 -2.68 -0.43; O -2.01 1.43 1.30; O 1.15 2.57 0.20; Ga 2.50 1.39 -0.17; Zn 1.72 -1.29 1.93; O 2.83 -0.29 0.51; O 0.48 -2.60 1.26; O -1.41 2.06 -2.32"}, "end": {"it_is": "a chloride ion", "its_anions": [{"atom": "Cl", "its_metals_(and_how_many_O_each_has)": "Zn at 2.30 Å (3 O), Zn at 2.38 Å (4 O)", "Bader_charge_e": -0.67}]}, "end_over_the_start_eV": {"r²SCAN": 1.98, "HSE06": 1.93, "DD-PBE0": 1.91, "HISS": 1.9, "HSE06, relaxed": 1.94}, "barrier_eV": {"r²SCAN": 3.26, "HSE06": 3.34, "DD-PBE0": 3.35, "HISS": 3.44, "HSE06, relaxed": 3.36}, "barrier's_range_across_methods": {"eV": 0.17, "percent_of_their_mean": 5}, "notes": ["It has no rates, as the start or the saddle has another imaginary mode, or the saddle none."]}], "notes": ["While its hops were searched, it settled 0.85 eV under the first search's lowest form, in r²SCAN, and they start from there."]}], "note_on_the_runs": "A run of rough relaxations has up to four, with the time of all and the steps of the longest.", "run_times": ["rough r²SCAN relaxations of a search, in our DFT code, 10 runs (168 atoms): 459 to 1,940 s each on 4 vCPUs (AMD EPYC, Intel Xeon).", "rough r²SCAN bands, with their saddles and descents, in our DFT code, 9 runs (168 atoms): 321 to 3,992 s each on 4 vCPUs (AMD EPYC, Intel Xeon).", "r²SCAN saddle search and single point, in our DFT code (168 atoms): 248 s on 8 vCPUs (AMD EPYC).", "single points in HSE06, DD-PBE0, HISS, with the search for lower states, in our DFT code, 2 runs (168 atoms): 42 to 49 s each on one H100.", "HSE06 saddle search and single point, in our DFT code (168 atoms): 32 s on one H100.", "r²SCAN relaxation and single point, in our DFT code (168 atoms): 486 s on 8 vCPUs (Intel Xeon).", "HSE06 relaxation and single point, in our DFT code (168 atoms): 27 s on one H100.", "the whole cell's rough r²SCAN force constants, by finite differences, in our DFT code, 2 runs (168 atoms): 190 to 202 s each on one H100."]}